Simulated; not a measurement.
{"title": "The binding of Mn–Mn pairs in RuAl", "host": {"structure": "CsCl type", "space_group": "Pm-3m (221)", "sites_in_the_supercell": 108, "its_shortest_side_Å": 12.7}, "method": "Plane-wave PAW DFT in VASP 6.6.1, at 0 K and with no zero-point energy, in one periodic supercell of the ideal crystal. The learned potential PET-MAD proposed starts, and r²SCAN relaxed them. PBEsol and RPBE are single points on those structures, scaled to each one's own volume, and might themselves prefer others. All three share r²SCAN's corrections for a denser k-mesh and for elastic images. Relaxations were at a fixed lattice, at 420 eV on a 2×2×2 Γ-centred mesh. The pairs' began shaken, and any symmetry that they nearly ended with was then made exact. The guests' values are from final single points at 500 eV, on a 4×4×4 Γ-centred mesh, with Gaussian smearing of 0.2 eV extrapolated to none. The denser mesh is 5×5×5 Γ-centred, with r²SCAN's density held, so VASP warns of its stress and forces, which aren't used. The potential relaxed 15 placings of the pair, and r²SCAN 3 of those: the nearest few, and the potential's lowest. So a lower form, or a bound one further apart, can have been missed. Sites are compared without the correction for images, in the limit where the host is rich in Ru, and another composition can favour another site. Alone, Mn was relaxed with spin. The pairs were relaxed with spin, with their two moments both parallel and opposed. A run with spin began with a few cycles of PBEsol+U, which aren't meant to converge, so that its moments started full. No value has a U.", "definitions": "A binding energy is the total energy of the two lone guests' cells, less that of the pair's cell and the perfect one, so it's positive where they attract. It's corrected for each cell's elastic energy with its periodic images, by point dipoles in an anisotropic continuum, from r²SCAN's stresses and stiffness in all three methods. Each guest is on the site that r²SCAN found lowest for it alone, of those listed as tried, and may shift in a pair. Only the lowest place of each sort is given, and another, such as a second kind of void, can lie within 0.03 eV. The host lacks only the atoms that the guests replace. No further vacancy, antisite or third guest takes part, and nothing precipitates, though any of those may lie far lower. Spins are collinear, with no spin–orbit coupling. A relaxation volume is that by which the free crystal would swell, and a moment is that in the atom's own sphere. A guest's neighbours are the host's atoms up to 0.35 Å beyond its nearest. A lone guest's offset of under 0.1 Å from its site may only be left from a shaken start.", "lab_check": "Pairs in compounds haven't been checked against measurements.", "known_errors": "The cell's size is probably the largest error. Going from 108 to 256 atoms moved r²SCAN's binding energy of the closest pair by 0.004 eV (2%) for Al–Al in Cu and 0.005 (10%) for Cu–Cu in Al, but by 0.08 (48%) for Ti–O in Al, whose greatest fell by 0.06 (60%). So one of under about 0.1 eV may be the cell's, even where the methods agree. Relaxing at the coarser settings can leave 0.02 eV, which is 20% of a weak binding of 0.1 eV. In five cases, denser meshes moved r²SCAN's by up to 0.024 eV (at most 14% of a case's largest), and the other two methods', with the shared correction, by up to 0.04 (at most 42%). In two, a higher cutoff with harder datasets moved them by up to 0.008 eV (5%). Those tests moved a lone guest's relaxation volume by up to 1.3 Å³ (20%). A harder search with the same potential, from another seed, found no lower pair in 6 of 6 cases. All these tests were in Al or Cu, but for one of the self-consistent mesh in Mo. Halving the smearing moves a binding energy by 0.005 eV on average (5% of a weak one), and by up to 0.025. No second code has repeated these values.", "host's_volume_per_atom_Å³": {"r²SCAN": 13.27, "PBEsol": 13.19, "RPBE": 13.78}, "lone_guests_in_r²SCAN": {"Mn": {"site": "in place of Al", "other_sites_tried_eV_above_it": {"in place of Ru": 0.58}, "neighbours_Å": "8 Ru at 2.58", "off_its_site_Å": 0.0, "Bader_charge": 0.71, "moment_μB": 3.1, "relaxation_volume_Å³": -0.2, "principal_elastic_dipoles_eV": [-0.3, -0.3, -0.3]}}, "pairs": [{"distance_Å": 3.02, "binding_energy_eV": {"r²SCAN": -0.093, "PBEsol": -0.09, "RPBE": -0.095}, "of_which_the_corrections_eV": {"for_images": 0.0, "to_the_densest_mesh": 0.009}, "r²SCAN": {"their_sites'_distance_Å": 2.98, "shared_neighbours": 4, "change_in_relaxation_volume_Å³": 0.1, "host's_largest_move_Å": 0.02, "first Mn": {"neighbours_Å": "4 Ru at 2.56, 4 Ru at 2.58", "off_its_site_Å": 0.02, "Bader_charge": 0.71, "moment_μB": 3.12}, "second Mn": {"neighbours_Å": "4 Ru at 2.56, 4 Ru at 2.58", "off_its_site_Å": 0.02, "Bader_charge": 0.71, "moment_μB": 3.12}, "other_orders_of_the_moments": [{"moments_μB": [3.08, -3.08], "eV_above": 0.009}]}}, {"distance_Å": 4.23, "binding_energy_eV": {"r²SCAN": -0.004, "PBEsol": 0.006, "RPBE": 0.002}, "of_which_the_corrections_eV": {"for_images": 0.0, "to_the_densest_mesh": 0.015}, "r²SCAN": {"their_sites'_distance_Å": 4.22, "shared_neighbours": 2, "change_in_relaxation_volume_Å³": -0.1, "host's_largest_move_Å": 0.02, "first Mn": {"neighbours_Å": "6 Ru at 2.57, 2 Ru at 2.58", "off_its_site_Å": 0.0, "Bader_charge": 0.71, "moment_μB": 3.1}, "second Mn": {"neighbours_Å": "6 Ru at 2.57, 2 Ru at 2.58", "off_its_site_Å": 0.0, "Bader_charge": 0.71, "moment_μB": -3.1}, "other_orders_of_the_moments": [{"moments_μB": [3.1, 3.1], "eV_above": 0.008}]}}, {"distance_Å": 5.18, "binding_energy_eV": {"r²SCAN": -0.005, "PBEsol": -0.018, "RPBE": -0.012}, "of_which_the_corrections_eV": {"for_images": 0.0, "to_the_densest_mesh": 0.018}, "r²SCAN": {"their_sites'_distance_Å": 5.17, "shared_neighbours": 1, "change_in_relaxation_volume_Å³": 0.1, "host's_largest_move_Å": 0.02, "first Mn": {"neighbours_Å": "4 Ru at 2.57, 3 Ru at 2.58, 1 Ru at 2.59", "off_its_site_Å": 0.01, "Bader_charge": 0.71, "moment_μB": 3.14}, "second Mn": {"neighbours_Å": "4 Ru at 2.57, 3 Ru at 2.58, 1 Ru at 2.59", "off_its_site_Å": 0.01, "Bader_charge": 0.71, "moment_μB": 3.14}, "other_orders_of_the_moments": [{"moments_μB": [3.09, -3.09], "eV_above": 0.047}]}}], "greatest_binding_energy_of_these_eV": {"r²SCAN": -0.004, "PBEsol": 0.006, "RPBE": 0.002}, "the_methods'_agreement": {"the_closest_form": "repels in r²SCAN, PBEsol and RPBE", "each_method's_lowest_form": "is within 0.02 eV of no binding in r²SCAN, PBEsol and RPBE", "methods_that_prefer_another_form_than_r²SCAN's_by_over_0.02_eV": "none"}, "atoms_near_r²SCAN's_lowest_pair_Å": "Mn 0.00 0.00 0.00; Mn -2.99 2.99 0.00; Ru -1.49 -1.48 -1.49; Ru -1.49 -1.48 1.49; Ru 1.48 -1.48 -1.49; Ru 1.48 -1.48 1.49; Ru 1.48 1.49 -1.49; Ru 1.48 1.49 1.49; Ru -4.47 1.50 -1.49; Ru -4.47 1.50 1.49; Ru -4.47 4.47 -1.49; Ru -4.47 4.47 1.49; Ru -1.50 4.47 -1.49; Ru -1.50 4.47 1.49; Ru -1.49 1.49 1.48; Ru -1.49 1.49 -1.48; Al 0.00 -2.98 0.00; Al 2.98 0.00 0.00; Al -5.97 2.99 0.00; Al -2.99 5.97 0.00; Al -2.98 0.01 0.00; Al -0.01 2.98 0.00; Al 0.00 0.00 2.99; Al -2.99 2.99 -2.99; Al -2.99 2.99 2.99; Al 0.00 0.00 -2.99", "doubts": ["Some of these results are doubtful; see the notes after them."], "notes_on_the_results": {"doubts": ["For the lone Mn, a position in place of Ru would be lower where the host is poor in Ru, and its pairs could bind quite differently."]}, "run_times": ["a reference's energy against its size, by r²SCAN in VASP, 3 runs (2 to 4 atoms): 88 to 187 s each on 32 vCPUs (AMD EPYC).", "a reference's energy against its size, by PBEsol in VASP (2 atoms): 73 s on 32 vCPUs (AMD EPYC).", "a reference's energy against its size, by RPBE in VASP (2 atoms): 58 s on 32 vCPUs (Intel Xeon).", "a relaxation by r²SCAN at the quick settings, in VASP, 10 runs (108 atoms): 2,525 to 13,736 s each on 32 vCPUs (AMD EPYC, Intel Xeon).", "the strained host, for its stiffness, by r²SCAN in VASP, 6 runs (2 atoms): 704 to 907 s each on 32 vCPUs (AMD EPYC, Intel Xeon).", "tests of the perfect cell for a distortion and a moment, by r²SCAN in VASP (108 atoms): 12,940 s on 32 vCPUs (AMD EPYC).", "a single point by r²SCAN at the final settings, and on a denser mesh with its density held, in VASP, 9 runs (108 atoms): 2,471 to 17,397 s each on 32 vCPUs (AMD EPYC, Intel Xeon).", "a search with the learned potential PET-MAD, 4 runs: 32 to 58 s each on 8 vCPUs (AMD EPYC).", "a single point by PBEsol at the final settings, in VASP, 5 runs (108 atoms): 596 to 7,300 s each on 32 vCPUs (AMD EPYC).", "a single point by RPBE at the final settings, in VASP, 5 runs (108 atoms): 871 to 9,906 s each on 32 vCPUs (AMD EPYC, Intel Xeon)."]}